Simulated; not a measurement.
{"material": "amorphous Si₄₈Mg₃₉Ta₁₃ oxide", "family": "silicate, aluminate and oxynitride glasses", "design": {"Al": 0, "Mg": 39, "Sr": 0, "La": 0, "Y": 0, "Sc": 0, "Ta": 13, "Ti": 0, "nitrogen": 0}, "nominal_atomic_percent": {"Si": 17.94, "Mg": 14.58, "Ta": 4.86, "O": 62.62}, "method": "One small cell of this glass, which a learned potential quenched from the melt. r²SCAN in the DFT code relaxed the atoms without spin, in a cell whose volume the potential had set, and HSE06 was run on the result. A gap lies between a cell's highest filled and lowest empty levels at Γ, so tail and defect states count. The formation energy is from the elements' crystals and O₂ and N₂ molecules, with no correction. The quench is many orders of magnitude faster than any real melt's, and the glass has no hydrogen or pores, so a deposited film may be denser or lighter. This composition may crystallise or unmix when it is really melted.", "check_against_measurements": "None of these values has been checked against measurements.", "atoms_in_the_cell": {"Mg": 12, "O": 52, "Si": 15, "Ta": 4}, "shows_crystalline_order": false, "formation_energy_ev_per_atom": -2.916, "r2scan_gap_ev": 4.05, "hse06_gap_ev": 5.244, "relaxation": {"converged": true, "steps": 10, "energy_change_ev": -0.263, "largest_force_left_ev_per_angstrom": 0.028}, "structure_from_the_learned_potential": {"cubic_cell_side_angstrom": 10.369, "positions_angstrom": {"Mg": [[0.006, 1.826, 0.374], [7.948, 2.878, 1.963], [6.42, 8.651, 7.014], [0.773, 3.418, 6.405], [8.292, 7.394, 4.908], [7.931, 7.132, 9.066], [8.167, 1.352, 7.114], [4.555, 7.376, 4.838], [3.846, 6.788, 9.949], [1.169, 8.923, 3.991], [2.587, 1.944, 9.058], [1.397, 8.549, 10.097]], "O": [[1.414, 1.754, 7.296], [1.559, 1.65, 1.954], [8.533, 6.105, 0.558], [7.631, 9.097, 8.568], [2.808, 7.879, 0.951], [6.235, 4.391, 7.082], [1.856, 9.48, 6.87], [5.81, 7.355, 9.849], [9.752, 0.105, 7.803], [0.496, 5.436, 10.092], [9.901, 8.234, 9.407], [5.456, 10.002, 10.177], [5.164, 8.344, 1.899], [0.326, 9.034, 2.062], [9.47, 1.389, 2.339], [1.359, 3.05, 9.981], [6.462, 2.161, 0.982], [9.194, 0.176, 0.085], [1.304, 5.549, 4.249], [8.888, 3.151, 6.648], [6.984, 1.603, 8.618], [0.819, 0.446, 4.29], [9.109, 3.451, 0.429], [7.513, 8.829, 0.963], [3.19, 5.011, 10.115], [1.52, 0.155, 9.312], [0.546, 3.095, 3.929], [3.099, 8.134, 3.665], [5.778, 0.573, 3.812], [2.149, 6.962, 6.243], [7.006, 5.315, 2.449], [3.339, 10.195, 2.167], [7.762, 5.254, 4.862], [9.543, 4.975, 2.709], [6.409, 8.386, 4.84], [7.747, 6.865, 6.938], [4.421, 2.371, 8.384], [8.147, 9.968, 3.645], [5.118, 5.487, 4.511], [10.294, 7.679, 5.044], [1.645, 4.474, 1.875], [4.77, 2.353, 5.455], [10.26, 5.33, 6.403], [8.584, 7.498, 2.88], [2.678, 7.788, 8.729], [6.437, 3.196, 3.667], [3.716, 1.703, 0.351], [4.358, 8.255, 6.679], [8.575, 5.131, 8.71], [7.105, 0.085, 6.09], [2.817, 4.09, 6.664], [3.968, 2.265, 2.943]], "Si": [[9.339, 4.886, 10.124], [6.456, 4.866, 3.935], [0.783, 6.408, 5.555], [0.694, 4.563, 3.152], [5.976, 8.611, 0.494], [5.229, 2.08, 3.925], [0.497, 1.564, 3.246], [1.062, 0.252, 7.734], [2.808, 8.143, 7.18], [3.179, 1.37, 1.828], [9.076, 9.587, 9.091], [8.435, 6.083, 2.181], [3.554, 8.59, 2.174], [1.77, 4.496, 0.22], [6.825, 9.961, 4.592]], "Ta": [[4.522, 3.528, 6.884], [5.661, 1.486, 9.868], [8.128, 4.893, 6.806], [8.955, 9.579, 1.964]]}}, "structure_relaxed_by_dft": {"cubic_cell_side_angstrom": 10.369, "positions_angstrom": {"Mg": [[10.309, 1.898, 0.371], [7.848, 3.001, 1.922], [6.402, 8.703, 7.016], [0.783, 3.452, 6.558], [8.276, 7.375, 4.937], [7.953, 7.17, 9.056], [8.175, 1.382, 7.194], [4.593, 7.433, 4.763], [3.847, 6.766, 9.933], [1.126, 8.938, 4.006], [2.573, 1.899, 9.114], [1.435, 8.517, 10.001]], "O": [[1.469, 1.757, 7.296], [1.51, 1.64, 1.915], [8.556, 6.171, 0.576], [7.651, 9.124, 8.549], [2.754, 7.818, 0.938], [6.252, 4.371, 7.057], [1.837, 9.466, 6.826], [5.837, 7.33, 9.858], [9.772, 0.145, 7.807], [0.512, 5.436, 10.089], [9.921, 8.261, 9.375], [5.417, 9.947, 10.145], [5.119, 8.323, 1.881], [0.157, 9.015, 2.111], [9.418, 1.448, 2.305], [1.316, 3.049, 9.943], [6.463, 1.998, 1.079], [9.202, 0.218, 0.052], [1.427, 5.508, 4.279], [8.962, 3.152, 6.762], [6.994, 1.624, 8.715], [0.741, 0.462, 4.249], [9.071, 3.511, 0.444], [7.504, 8.849, 0.947], [3.198, 4.979, 10.021], [1.577, 0.11, 9.272], [0.522, 3.118, 3.852], [3.072, 8.163, 3.648], [5.713, 0.53, 3.859], [2.151, 6.956, 6.24], [7.198, 5.033, 2.417], [3.248, 10.158, 2.075], [7.778, 5.172, 4.882], [9.729, 5.159, 2.679], [6.449, 8.432, 4.9], [7.786, 6.861, 6.922], [4.418, 2.287, 8.434], [8.141, 10.025, 3.665], [5.208, 5.607, 4.319], [10.298, 7.627, 4.994], [1.737, 4.441, 1.832], [4.67, 2.299, 5.501], [10.27, 5.321, 6.385], [8.361, 7.46, 2.951], [2.744, 7.797, 8.689], [6.351, 3.145, 3.736], [3.722, 1.742, 0.388], [4.364, 8.277, 6.615], [8.568, 5.168, 8.729], [7.117, 0.173, 6.109], [2.923, 4.148, 6.816], [3.892, 2.201, 2.992]], "Si": [[9.342, 4.945, 10.142], [6.495, 4.814, 3.911], [0.811, 6.388, 5.53], [0.806, 4.587, 3.125], [5.97, 8.578, 0.502], [5.15, 2.031, 3.976], [0.462, 1.595, 3.212], [1.091, 0.253, 7.716], [2.825, 8.148, 7.141], [3.132, 1.352, 1.828], [9.098, 9.601, 9.069], [8.481, 6.085, 2.202], [3.506, 8.56, 2.141], [1.793, 4.486, 0.171], [6.835, 9.997, 4.63]], "Ta": [[4.555, 3.438, 6.968], [5.655, 1.433, 9.931], [8.149, 4.895, 6.822], [8.886, 9.713, 1.944]]}}, "run_times": ["a learned potential's quench at 7 K/ps in LAMMPS, 4 melts to a run, 4 runs (399 to 402 atoms): 3,949 to 3,991 s each on 4 vCPUs (AMD EPYC).", "a learned potential's quench of 6 small cells in LAMMPS (80 atoms): 281 s on 4 vCPUs (Intel Xeon).", "r²SCAN relaxation, 6 runs (78 to 83 atoms): 25 to 115 s each on 16 vCPUs (AMD EPYC, Intel Xeon).", "r²SCAN single point, 6 runs (78 to 83 atoms): 6 to 27 s each on 16 vCPUs (AMD EPYC, Intel Xeon).", "HSE06 single point, 6 runs (78 to 83 atoms): 13 to 38 s each on 16 vCPUs (AMD EPYC, Intel Xeon)."]}